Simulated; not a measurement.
{"series": "Adsorption of oxidants on GaN(0001), with three F for every four top Ga atoms", "what_changes": "the oxidant", "about": "These values are gathered from the members' own records, and the series may have further members that aren't given here. A pair of members is compared in the methods that have both. The methods disagree on it if two put it in opposite orders, each by more than any stated margin, and it's otherwise too close to tell if one is within that margin. Signs are counted likewise. A percentage is null where the mean size is within the margin. Agreement between methods doesn't show that they're right.", "quantities": [{"quantity": "adsorption energy, in eV", "methods_and_checks": ["Plane-wave PAW DFT, with one adsorbate in a periodic slab's cell. A learned potential proposed the poses, r²SCAN+rVV10 relaxed the best, and the other functionals took its lowest structure, which they relaxed again on metals and left as it was elsewhere, so another form may be lower in them. Each value is for the lowest structure found in which the adsorbate stays whole, counted from the clean slab and the free adsorbate, and is negative for binding. A member that reacted in every start, or in effect in its lowest structure, is missing. Reactions weren't searched for and no barrier was calculated, so a member with no remark on a lower product may be only metastable too. Members can also differ in their cell, as each one's coverage shows, and unlike surfaces in their slab's thickness and in how fully they're ended."], "members": [{"member": "H2O", "note": "1.0 per nm²; O bonded to the surface's Ga at 1.93 Å, hydrogen-bonded, with 2 Ga–F bonds of the slab opened; its class is unchecked against measurements", "r²SCAN+rVV10": -1.94, "rev-vdW-DF2": -1.67, "RPBE-D3": -1.57, "HSE06-D3": -1.9, "ωB97M-V": -1.85}, {"member": "O2", "note": "1.0 per nm²; no bond to the surface; its class is unchecked against measurements", "r²SCAN+rVV10": -0.23, "rev-vdW-DF2": -0.09, "RPBE-D3": 0.06, "HSE06-D3": 0.0, "ωB97M-V": -0.19}, {"member": "O3", "note": "1.0 per nm²; O bonded to the surface's Ga at 2.00 Å, with 4 Ga–F bonds of the slab opened; its class is unchecked against measurements; its own record has a doubt", "r²SCAN+rVV10": -1.27, "rev-vdW-DF2": -0.89, "RPBE-D3": -0.37, "HSE06-D3": -0.21}], "agreement": {"margin": 0.05, "all methods": {"on_each_member's_sign": {"agree": 2, "disagree": 1}, "on_each_pair's_order": {"agree": 3, "disagree": 0}}, "rev-vdW-DF2 against r²SCAN+rVV10": {"on_each_member's_sign": {"agree": 3, "disagree": 0}, "on_each_pair's_order": {"agree": 3, "disagree": 0}, "mean_difference": 0.263, "mean_absolute_difference_as_percent_of_the_mean_size": 23.0, "mean_absolute_difference_in_changes_between_members_as_percent_of_their_mean_size": 14.0}, "RPBE-D3 against r²SCAN+rVV10": {"on_each_member's_sign": {"agree": 2, "disagree": 1}, "on_each_pair's_order": {"agree": 3, "disagree": 0}, "mean_difference": 0.52, "mean_absolute_difference_as_percent_of_the_mean_size": 45.3, "mean_absolute_difference_in_changes_between_members_as_percent_of_their_mean_size": 35.7}, "HSE06-D3 against r²SCAN+rVV10": {"on_each_member's_sign": {"agree": 2, "disagree": 0, "too_close_to_tell": 1}, "on_each_pair's_order": {"agree": 3, "disagree": 0}, "mean_difference": 0.443, "mean_absolute_difference_as_percent_of_the_mean_size": 38.7, "mean_absolute_difference_in_changes_between_members_as_percent_of_their_mean_size": 59.6}, "ωB97M-V against r²SCAN+rVV10": {"on_each_member's_sign": {"agree": 2, "disagree": 0}, "on_each_pair's_order": {"agree": 1, "disagree": 0}, "mean_difference": 0.065, "mean_absolute_difference_as_percent_of_the_mean_size": 6.0, "mean_absolute_difference_in_changes_between_members_as_percent_of_their_mean_size": 2.9}}}]}